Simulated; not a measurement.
{"material": "P6₃mc BeO(11-20) on F-43m YPtSb(110)", "family": "junctions of semiconductors and insulators", "design": {"substrate": "YPtSb", "film": "BeO", "fit": 1}, "method": "One abrupt interface between two stoichiometric slabs in vacuum, at 0 K, with the film strained to the substrate. Indices are on the axes of each space group's standard setting. Each crystal was relaxed beforehand in r²SCAN+rVV10 in VASP. The learned potential PET-MAD ranked its faces and endings, and with D3 chose the arrangement, and but for magnetic metals and some other magnets set the film's thinning and inner displacements and each slab's far face, which DFT holds as they are. r²SCAN+rVV10 in our DFT code (PAW, 480 eV, dipole correction) relaxed up to 6 Å on each side of the interface, and the same atoms of each slab alone, for up to three pairs of endings. The values are those of the pair with the highest work of separation less the cost of its two cuts, which is the potential's less what the bare slabs gain in DFT. Band edges are those of the unstrained bulk crystals in HSE06, plus any spin–orbit shift from r²SCAN in VASP, lined up by the atoms' potentials in each slab's middle, and followed to the interface along any field there.", "check_against_measurements": {"summary": "The valence offsets were compared with published measurements on 103 pairs, whatever face was measured, and the conduction offsets on 40, many of them derived from measured gaps. They were 0.91 and 0.93 eV off (root mean square). Half of the valence offsets were within 0.38 eV, but 19 missed by over 1 eV, and the worst by 3.9 eV. Sorted afterwards, those with a face that is said to be made neutral by a partly filled plane, or with a warning of a field, did no better than predicting no change, and those with a gap of over 6 eV were about 1.2 eV off. The work and the dipole are unchecked. About a fifth of the library was added after this comparison: most of its magnets, ordered alloys and semimetals, every crystal of over 24 atoms, and those with Pr, Nd or a noble gas.", "properties": {"valence offset": {"bar": "missed, with a mean error in a change of 0.92 eV, against a bar of 0.35 and 1.76 for predicting no change", "least_change_taken_as_resolved": "0.95 eV"}, "conduction offset": {"bar": "missed, with a mean error in a change of 0.70 eV, against a bar of 0.35 and 1.42 for predicting no change", "least_change_taken_as_resolved": "0.95 eV"}}}, "known_limit": "Our DFT code often warns that a k-mesh, which is shifted off Γ, lacks the crystal's symmetry. For 107 bulk crystals with that warning, the HSE06 gaps were within 0.1 eV of VASP's. Its effect on the slabs is untested.", "warnings": ["Nothing tests how far the two crystals would react in time, or whether this interface could be grown. Other faces, endings or oxygen contents can give very different values."], "substrate": {"formula": "YPtSb", "space_group": "F-43m", "lattice_lengths_A": [6.566, 6.566, 6.566], "face": "(110)", "cells_in_the_ending": 1, "outer_planes_before_relaxing": "YPtSb, YPtSb at 2.3 Å", "on_the_relaxed_bare_face": "each element's outermost atom lies at a depth of 0.0 Å for Sb, 0.1 Å for Y and 0.3 Å for Pt", "hse06_gap_eV": 0.64, "r2scan_rvv10_gap_without_spin_orbit_coupling_eV": 0.53, "spin_orbit_coupling_included": true, "bare_ionisation_energy_eV": 3.65, "bare_electron_affinity_eV": 3.01}, "film": {"formula": "BeO", "space_group": "P6_3mc", "lattice_lengths_A": [2.689, 2.689, 4.366], "face": "(11-20)", "cells_in_the_ending": 1, "outer_planes_before_relaxing": "Be₂O₂, Be₂O₂ at 1.3 Å, Be₂O₂ at 2.7 Å", "on_the_relaxed_bare_face": "each element's outermost atom lies at a depth of 0.0 Å for O and 0.2 Å for Be", "note": "The lattice lengths are the unstrained crystal's, and the bare levels the strained film's.", "hse06_gap_eV": 9.59, "r2scan_rvv10_gap_without_spin_orbit_coupling_eV": 8.51, "spin_orbit_coupling_included": false, "bare_ionisation_energy_eV": 8.54, "bare_electron_affinity_eV": -1.05}, "fit": "3 cells of BeO(11-20) on 2 of YPtSb(110), with [1-100] along [1-10], in 61.0 Å² and 204 atoms; the film is strained by +0.2% and −0.3% in the plane and +0.2% along its normal", "values": {"valence_offset_eV": -5.22, "conduction_offset_eV": 3.73, "work_of_separation_J_per_m2": 0.64, "shortest_distance_across_A": 2.54, "interface_dipole_eV": -0.33, "alignment": "straddling (type I), with the lower conduction edge in YPtSb and the higher valence edge in YPtSb"}, "standard_errors": {}, "definitions": {"valence_offset_eV": "The film's valence edge less the substrate's.", "conduction_offset_eV": "The film's conduction edge less the substrate's.", "work_of_separation_J_per_m2": "The energy to part the interface into two relaxed slabs, with the film still strained.", "shortest_distance_across_A": "The shortest distance between an atom of the substrate and one of the film.", "interface_dipole_eV": "How far joining raises the film's levels against the substrate's, from where a common vacuum level puts them."}, "search": ["the learned potential PET-MAD, with D3's dispersion, relaxed 32 placings, and has a work of separation of 0.79 J/m² for this one", "YPtSb ends, before relaxing and in one cell of its face, in YPtSb, YPtSb at 2.3 Å", "BeO ends, before relaxing and in one cell of its face, in Be₂O₂, Be₂O₂ at 1.3 Å, Be₂O₂ at 2.7 Å"], "other_endings": [], "bonding": "shortest distance across 2.54 Å (O–Y, the film's atom first); contacts within 1.17 times their covalent radii and 0.7 Å of both atoms' shortest: O–Y 3.3 per nm² at 2.54–2.55 Å, Be–Y 3.3 per nm² at 3.17 Å", "structure": {"cell_A": [[4.643, 0.0, 0.0], [0.0, 13.131, 0.0], [0.0, 0.0, 51.2]], "symbols": "Y Pt Sb Y Pt Sb Y Pt Sb Y Pt Sb Y Pt Sb Y Pt Sb Y Pt Sb Y Pt Sb Y Pt Sb Y Pt Sb Y Pt Sb Y Pt Sb Y Pt Sb Y Pt Sb Y Pt Sb Y Pt Sb Y Pt Sb Y Pt Sb Y Pt Sb Y Pt Sb Be Be O O Be Be O O Be Be O O Be Be O O Be Be O O Be Be O O Be Be O O Be Be O O Be Be O O Be Be O O Be Be O O Be Be O O Be Be O O Be Be O O Be Be O O Be Be O O Be Be O O Be Be O O Be Be O O Be Be O O Be Be O O Be Be O O Be Be O O Be Be O O Be Be O O Be Be O O Be Be O O Be Be O O Be Be O O Be Be O O Be Be O O Be Be O O Be Be O O Be Be O O Be Be O O Be Be O O", "substrate_atoms": 60, "positions_from_the_learned_potential_A": [[2.32, 3.27, 6.7], [0.0, 4.96, 6.89], [2.32, 13.13, 6.6], [0.0, 0.02, 9.02], [2.32, 1.68, 9.0], [4.64, 3.27, 9.03], [2.32, 3.28, 11.34], [0.0, 4.92, 11.34], [2.32, 0.0, 11.34], [0.0, 6.57, 13.66], [2.32, 1.64, 13.66], [0.0, 3.28, 13.66], [2.32, 3.28, 15.98], [0.0, 4.92, 15.98], [2.32, 0.0, 15.98], [0.0, 0.0, 18.3], [2.32, 1.64, 18.3], [0.0, 3.28, 18.3], [2.32, 3.28, 20.63], [0.0, 4.92, 20.63], [2.32, 6.57, 20.63], [0.0, 0.0, 22.95], [2.32, 1.64, 22.95], [0.0, 3.28, 22.95], [2.38, 3.34, 25.21], [0.05, 5.02, 25.35], [2.28, 13.12, 25.28], [4.48, 13.06, 27.79], [2.32, 1.68, 27.34], [0.07, 3.25, 27.52], [2.32, 9.84, 6.7], [0.0, 11.52, 6.89], [2.32, 6.56, 6.6], [0.0, 6.59, 9.02], [2.32, 8.24, 9.0], [4.64, 9.83, 9.03], [2.32, 9.85, 11.34], [0.0, 11.49, 11.34], [2.32, 6.57, 11.34], [0.0, 0.0, 13.66], [2.32, 8.21, 13.66], [0.0, 9.85, 13.66], [2.32, 9.85, 15.98], [0.0, 11.49, 15.98], [2.32, 6.57, 15.98], [0.0, 6.57, 18.3], [2.32, 8.21, 18.3], [0.0, 9.85, 18.3], [2.32, 9.85, 20.63], [0.0, 11.49, 20.63], [2.32, 0.0, 20.63], [0.0, 6.57, 22.95], [2.32, 8.21, 22.95], [0.0, 9.85, 22.95], [2.27, 9.91, 25.21], [4.59, 11.58, 25.35], [2.36, 6.56, 25.28], [0.17, 6.49, 27.79], [2.33, 8.24, 27.34], [4.57, 9.81, 27.52], [0.61, 6.42, 44.42], [4.04, 8.61, 44.42], [0.76, 7.92, 44.6], [3.9, 10.11, 44.6], [3.09, 6.31, 43.34], [1.57, 8.5, 43.34], [3.1, 7.96, 43.3], [1.55, 10.15, 43.3], [0.78, 6.32, 41.93], [3.88, 8.51, 41.93], [0.79, 7.97, 41.94], [3.87, 10.15, 41.94], [3.1, 6.31, 40.61], [1.55, 8.5, 40.61], [3.1, 7.96, 40.61], [1.55, 10.15, 40.61], [0.78, 6.31, 39.26], [3.88, 8.5, 39.26], [0.78, 7.96, 39.26], [3.87, 10.15, 39.26], [3.1, 6.31, 37.91], [1.55, 8.5, 37.91], [3.1, 7.96, 37.91], [1.55, 10.15, 37.91], [0.78, 6.31, 36.57], [3.88, 8.5, 36.57], [0.78, 7.96, 36.57], [3.87, 10.15, 36.57], [3.1, 6.31, 35.22], [1.55, 8.5, 35.22], [3.1, 7.96, 35.22], [1.55, 10.15, 35.22], [0.76, 6.31, 33.9], [3.88, 8.51, 33.9], [0.78, 7.95, 33.86], [3.9, 10.15, 33.87], [3.06, 6.32, 32.6], [1.58, 8.51, 32.56], [3.12, 7.96, 32.52], [1.6, 10.14, 32.57], [0.66, 6.32, 31.2], [3.93, 8.51, 31.17], [0.81, 7.96, 31.14], [3.99, 10.15, 31.17], [2.77, 6.38, 30.2], [1.75, 8.64, 29.98], [3.1, 7.82, 29.88], [1.76, 10.16, 29.97], [0.61, 2.04, 44.42], [4.04, 4.23, 44.42], [0.76, 3.55, 44.6], [3.9, 5.74, 44.6], [3.09, 1.93, 43.34], [1.57, 4.12, 43.34], [3.1, 3.58, 43.3], [1.55, 5.77, 43.3], [0.78, 1.94, 41.93], [3.88, 4.13, 41.93], [0.79, 3.59, 41.94], [3.87, 5.78, 41.94], [3.1, 1.94, 40.61], [1.55, 4.13, 40.61], [3.1, 3.59, 40.61], [1.55, 5.78, 40.61], [0.78, 1.94, 39.26], [3.88, 4.13, 39.26], [0.78, 3.59, 39.26], [3.87, 5.78, 39.26], [3.1, 1.94, 37.91], [1.55, 4.13, 37.91], [3.1, 3.59, 37.91], [1.55, 5.78, 37.91], [0.78, 1.94, 36.57], [3.88, 4.13, 36.57], [0.78, 3.59, 36.57], [3.87, 5.78, 36.57], [3.1, 1.94, 35.22], [1.55, 4.13, 35.22], [3.1, 3.59, 35.22], [1.55, 5.78, 35.22], [0.77, 1.94, 33.9], [3.85, 4.12, 33.9], [0.75, 3.59, 33.87], [3.86, 5.77, 33.88], [3.07, 1.95, 32.56], [1.5, 4.12, 32.54], [3.05, 3.58, 32.57], [1.5, 5.78, 32.51], [0.72, 1.94, 31.17], [3.76, 4.1, 31.2], [0.67, 3.58, 31.17], [3.78, 5.75, 31.21], [2.9, 2.08, 29.99], [1.47, 4.17, 29.91], [2.89, 3.6, 29.98], [1.39, 5.78, 29.8], [0.61, 10.8, 44.42], [4.04, 12.99, 44.42], [0.76, 12.3, 44.6], [3.9, 1.36, 44.6], [3.09, 10.69, 43.34], [1.57, 12.87, 43.34], [3.1, 12.34, 43.3], [1.55, 1.4, 43.3], [0.78, 10.69, 41.93], [3.88, 12.88, 41.93], [0.79, 12.34, 41.94], [3.87, 1.4, 41.94], [3.1, 10.69, 40.61], [1.55, 12.88, 40.61], [3.1, 12.34, 40.61], [1.55, 1.4, 40.61], [0.78, 10.69, 39.26], [3.88, 12.88, 39.26], [0.78, 12.34, 39.26], [3.87, 1.4, 39.26], [3.1, 10.69, 37.91], [1.55, 12.88, 37.91], [3.1, 12.34, 37.91], [1.55, 1.4, 37.91], [0.78, 10.69, 36.57], [3.88, 12.88, 36.57], [0.78, 12.34, 36.57], [3.87, 1.4, 36.57], [3.1, 10.69, 35.22], [1.55, 12.88, 35.22], [3.1, 12.34, 35.22], [1.55, 1.4, 35.22], [0.8, 10.69, 33.9], [3.89, 12.88, 33.9], [0.8, 12.34, 33.88], [3.87, 1.39, 33.86], [3.15, 10.68, 32.54], [1.6, 12.89, 32.6], [3.15, 12.34, 32.51], [1.53, 1.4, 32.53], [0.89, 10.67, 31.2], [3.99, 12.89, 31.2], [0.87, 12.32, 31.21], [3.85, 1.4, 31.14], [3.19, 10.74, 29.91], [1.89, 12.95, 30.21], [3.26, 12.35, 29.8], [1.55, 1.26, 29.88]], "relaxed_positions_A": [[2.32, 3.27, 6.7], [0.0, 4.96, 6.89], [2.32, 13.13, 6.6], [0.0, 0.02, 9.02], [2.32, 1.68, 9.0], [4.64, 3.27, 9.03], [2.32, 3.28, 11.34], [0.0, 4.92, 11.34], [2.32, 0.0, 11.34], [0.0, 6.57, 13.66], [2.32, 1.64, 13.66], [0.0, 3.28, 13.66], [2.32, 3.28, 15.98], [0.0, 4.92, 15.98], [2.32, 0.0, 15.98], [0.0, 0.0, 18.3], [2.32, 1.64, 18.3], [0.0, 3.28, 18.3], [2.32, 3.28, 20.63], [0.0, 4.92, 20.63], [2.32, 6.57, 20.63], [0.0, 0.0, 22.95], [2.32, 1.64, 22.95], [0.0, 3.28, 22.95], [2.37, 3.29, 25.25], [0.05, 4.99, 25.28], [2.28, 13.08, 25.28], [4.51, 13.06, 27.72], [2.3, 1.6, 27.35], [0.07, 3.26, 27.57], [2.32, 9.84, 6.7], [0.0, 11.52, 6.89], [2.32, 6.56, 6.6], [0.0, 6.59, 9.02], [2.32, 8.24, 9.0], [4.64, 9.83, 9.03], [2.32, 9.85, 11.34], [0.0, 11.49, 11.34], [2.32, 6.57, 11.34], [0.0, 0.0, 13.66], [2.32, 8.21, 13.66], [0.0, 9.85, 13.66], [2.32, 9.85, 15.98], [0.0, 11.49, 15.98], [2.32, 6.57, 15.98], [0.0, 6.57, 18.3], [2.32, 8.21, 18.3], [0.0, 9.85, 18.3], [2.32, 9.85, 20.63], [0.0, 11.49, 20.63], [2.32, 0.0, 20.63], [0.0, 6.57, 22.95], [2.32, 8.21, 22.95], [0.0, 9.85, 22.95], [2.27, 9.85, 25.25], [4.6, 11.55, 25.28], [2.36, 6.51, 25.28], [0.13, 6.5, 27.72], [2.34, 8.16, 27.35], [4.58, 9.83, 27.57], [0.61, 6.46, 44.45], [4.04, 8.64, 44.45], [0.76, 7.96, 44.63], [3.89, 10.15, 44.63], [3.08, 6.34, 43.36], [1.57, 8.53, 43.36], [3.1, 7.99, 43.33], [1.55, 10.18, 43.33], [0.77, 6.35, 41.96], [3.88, 8.54, 41.96], [0.78, 8.0, 41.97], [3.87, 10.19, 41.97], [3.1, 6.35, 40.64], [1.55, 8.54, 40.64], [3.1, 8.0, 40.64], [1.55, 10.19, 40.64], [0.78, 6.35, 39.29], [3.87, 8.54, 39.29], [0.78, 8.0, 39.29], [3.87, 10.19, 39.29], [3.1, 6.35, 37.94], [1.55, 8.54, 37.94], [3.1, 8.0, 37.94], [1.55, 10.19, 37.94], [0.78, 6.35, 36.6], [3.87, 8.54, 36.6], [0.78, 8.0, 36.59], [3.87, 10.19, 36.59], [3.1, 6.35, 35.25], [1.55, 8.54, 35.25], [3.1, 8.0, 35.25], [1.55, 10.19, 35.25], [0.76, 6.35, 33.9], [3.88, 8.54, 33.9], [0.78, 7.99, 33.9], [3.9, 10.19, 33.91], [3.06, 6.35, 32.6], [1.57, 8.54, 32.56], [3.12, 8.0, 32.56], [1.6, 10.18, 32.6], [0.67, 6.36, 31.19], [3.92, 8.54, 31.17], [0.8, 8.0, 31.17], [3.99, 10.18, 31.21], [2.78, 6.41, 30.18], [1.73, 8.67, 29.95], [3.09, 7.87, 29.92], [1.77, 10.2, 30.02], [0.61, 2.08, 44.45], [4.04, 4.27, 44.45], [0.76, 3.58, 44.63], [3.89, 5.77, 44.63], [3.08, 1.97, 43.36], [1.57, 4.15, 43.36], [3.1, 3.62, 43.33], [1.55, 5.81, 43.33], [0.77, 1.97, 41.96], [3.88, 4.16, 41.96], [0.78, 3.62, 41.97], [3.87, 5.81, 41.97], [3.1, 1.97, 40.64], [1.55, 4.16, 40.64], [3.1, 3.62, 40.64], [1.55, 5.81, 40.64], [0.78, 1.97, 39.29], [3.87, 4.16, 39.29], [0.78, 3.62, 39.29], [3.87, 5.81, 39.29], [3.1, 1.97, 37.94], [1.55, 4.16, 37.94], [3.1, 3.62, 37.94], [1.55, 5.81, 37.94], [0.78, 1.97, 36.6], [3.87, 4.16, 36.6], [0.78, 3.62, 36.59], [3.87, 5.81, 36.59], [3.1, 1.97, 35.25], [1.55, 4.16, 35.25], [3.1, 3.62, 35.25], [1.55, 5.81, 35.25], [0.77, 1.98, 33.9], [3.85, 4.15, 33.91], [0.76, 3.62, 33.91], [3.85, 5.81, 33.91], [3.08, 1.98, 32.56], [1.5, 4.15, 32.55], [3.05, 3.62, 32.6], [1.5, 5.82, 32.54], [0.73, 1.98, 31.17], [3.76, 4.14, 31.21], [0.66, 3.62, 31.21], [3.78, 5.79, 31.23], [2.92, 2.11, 29.96], [1.45, 4.21, 29.9], [2.88, 3.63, 30.02], [1.39, 5.81, 29.83], [0.61, 10.83, 44.45], [4.04, 13.02, 44.45], [0.76, 12.34, 44.63], [3.89, 1.39, 44.63], [3.08, 10.72, 43.36], [1.57, 12.91, 43.36], [3.1, 12.37, 43.33], [1.55, 1.43, 43.33], [0.77, 10.73, 41.96], [3.88, 12.92, 41.96], [0.78, 12.38, 41.97], [3.87, 1.43, 41.97], [3.1, 10.72, 40.64], [1.55, 12.91, 40.64], [3.1, 12.37, 40.64], [1.55, 1.43, 40.64], [0.78, 10.72, 39.29], [3.87, 12.91, 39.29], [0.78, 12.37, 39.29], [3.87, 1.43, 39.29], [3.1, 10.72, 37.94], [1.55, 12.91, 37.94], [3.1, 12.37, 37.94], [1.55, 1.43, 37.94], [0.78, 10.72, 36.6], [3.87, 12.91, 36.6], [0.78, 12.37, 36.59], [3.87, 1.43, 36.59], [3.1, 10.72, 35.25], [1.55, 12.91, 35.25], [3.1, 12.37, 35.25], [1.55, 1.43, 35.25], [0.8, 10.72, 33.91], [3.89, 12.91, 33.9], [0.8, 12.38, 33.91], [3.87, 1.43, 33.9], [3.15, 10.71, 32.55], [1.59, 12.92, 32.6], [3.15, 12.38, 32.54], [1.53, 1.44, 32.56], [0.89, 10.7, 31.21], [3.98, 12.92, 31.19], [0.87, 12.36, 31.23], [3.85, 1.43, 31.17], [3.2, 10.77, 29.9], [1.87, 12.97, 30.18], [3.26, 12.38, 29.83], [1.56, 1.3, 29.92]], "largest_force_eV_per_A": 0.042}, "run_times": ["structure search with the learned potential PET-MAD and D3 (204 atoms): 519 s on 16 vCPUs (AMD EPYC).", "r²SCAN+rVV10 potentials and edges of a bulk crystal in our DFT code, 2 runs (3 to 4 atoms): 3 to 6 s each on 16 vCPUs (AMD EPYC).", "HSE06 band edges of a bulk crystal in our DFT code, 2 runs (3 to 4 atoms): 4 to 9 s each on 16 vCPUs (AMD EPYC).", "r²SCAN+rVV10 relaxation of a slab in our DFT code, 3 runs (60 to 204 atoms): 86 to 982 s each on 16 vCPUs (AMD EPYC, Intel Xeon).", "r²SCAN+rVV10 single point of a slab in our DFT code, 3 runs (60 to 204 atoms): 42 to 255 s each on 16 vCPUs (AMD EPYC, Intel Xeon)."]}